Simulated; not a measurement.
{"material": "R-3m RbTbSe₂(10-14) on P2₁/c La₂SiO₅(100)", "family": "junctions of semiconductors and insulators", "design": {"substrate": "La2SiO5", "film": "RbTbSe2", "fit": 1}, "method": "One abrupt interface between two stoichiometric slabs in vacuum, at 0 K, with the film strained to the substrate. Indices are on the axes of each space group's standard setting. Each crystal was relaxed beforehand in r²SCAN+rVV10 in VASP. The learned potential PET-MAD ranked its faces and endings, and with D3 chose the arrangement, and but for magnetic metals and some other magnets set the film's thinning and inner displacements and each slab's far face, which DFT holds as they are. r²SCAN+rVV10 in our DFT code (PAW, 480 eV, dipole correction) relaxed up to 6 Å on each side of the interface, and the same atoms of each slab alone, for up to three pairs of endings. The values are those of the pair with the highest work of separation less the cost of its two cuts, which is the potential's less what the bare slabs gain in DFT. Band edges are those of the unstrained bulk crystals in HSE06, plus any spin–orbit shift from r²SCAN in VASP, lined up by the atoms' potentials in each slab's middle, and followed to the interface along any field there.", "check_against_measurements": {"summary": "The valence offsets were compared with published measurements on 103 pairs, whatever face was measured, and the conduction offsets on 40, many of them derived from measured gaps. They were 0.91 and 0.93 eV off (root mean square). Half of the valence offsets were within 0.38 eV, but 19 missed by over 1 eV, and the worst by 3.9 eV. Sorted afterwards, those with a face that is said to be made neutral by a partly filled plane, or with a warning of a field, did no better than predicting no change, and those with a gap of over 6 eV were about 1.2 eV off. The work and the dipole are unchecked. About a fifth of the library was added after this comparison: most of its magnets, ordered alloys and semimetals, every crystal of over 24 atoms, and those with Pr, Nd or a noble gas.", "properties": {"valence offset": {"bar": "missed, with a mean error in a change of 0.92 eV, against a bar of 0.35 and 1.76 for predicting no change", "least_change_taken_as_resolved": "0.95 eV"}, "conduction offset": {"bar": "missed, with a mean error in a change of 0.70 eV, against a bar of 0.35 and 1.42 for predicting no change", "least_change_taken_as_resolved": "0.95 eV"}}}, "known_limit": "Where our DFT code holds a lanthanide's 4f shell in the core, it uses pslibrary's PAW files with an added f projector. That projector was set by agreement with VASP, so a repeat in VASP isn't wholly independent.", "warnings": ["The 4f electrons of Tb are held in the core, as for a trivalent atom, by pslibrary's PAW files with an added f projector that was set by agreement with VASP.", "Only those faces of La₂SiO₅ that have small cells were tried, so it may have one of lower energy.", "Nothing tests how far the two crystals would react in time, or whether this interface could be grown. Other faces, endings or oxygen contents can give very different values."], "substrate": {"formula": "La2SiO5", "space_group": "P2_1/c", "lattice_lengths_A": [9.279, 7.502, 7.012], "face": "(100)", "cells_in_the_ending": 1, "outer_planes_before_relaxing": "La₂O₂, O₂ at 0.4 Å, Si₂O₂ at 1.0 Å, O₄ at 2.6 Å", "on_the_relaxed_bare_face": "each element's outermost atom lies at a depth of 0.0 Å for O, 0.1 Å for La and 0.6 Å for Si", "hse06_gap_eV": 6.24, "r2scan_rvv10_gap_without_spin_orbit_coupling_eV": 5.07, "spin_orbit_coupling_included": true, "bare_ionisation_energy_eV": 6.04, "bare_electron_affinity_eV": -0.2}, "film": {"formula": "RbTbSe2", "space_group": "R-3m", "lattice_lengths_A": [4.215, 4.215, 23.7], "face": "(10-14)", "cells_in_the_ending": 1, "outer_planes_before_relaxing": "RbTbSe, Se at 0.4 Å", "on_the_relaxed_bare_face": "each element's outermost atom lies at a depth of 0.0 Å for Rb, 0.0 Å for Se and 0.5 Å for Tb", "note": "The lattice lengths are the unstrained crystal's, and the bare levels the strained film's.", "hse06_gap_eV": 2.54, "r2scan_rvv10_gap_without_spin_orbit_coupling_eV": 2.22, "spin_orbit_coupling_included": true, "bare_ionisation_energy_eV": 4.87, "bare_electron_affinity_eV": 2.33}, "fit": "4 cells of RbTbSe₂(10-14) on 3 of La₂SiO₅(100), with [3-2-1-1] along [01-1], in 157.8 Å² and 384 atoms; the film is strained by +3.3% and −2.3% in the plane and −0.1% along its normal", "values": {"valence_offset_eV": 2.0, "conduction_offset_eV": -1.7, "work_of_separation_J_per_m2": 0.71, "shortest_distance_across_A": 2.17, "interface_dipole_eV": 0.82, "alignment": "straddling (type I), with the lower conduction edge in RbTbSe₂ and the higher valence edge in RbTbSe₂"}, "standard_errors": {}, "definitions": {"valence_offset_eV": "The film's valence edge less the substrate's.", "conduction_offset_eV": "The film's conduction edge less the substrate's.", "work_of_separation_J_per_m2": "The energy to part the interface into two relaxed slabs, with the film still strained.", "shortest_distance_across_A": "The shortest distance between an atom of the substrate and one of the film.", "interface_dipole_eV": "How far joining raises the film's levels against the substrate's, from where a common vacuum level puts them."}, "search": ["the learned potential PET-MAD, with D3's dispersion, relaxed 32 placings, and has a work of separation of 0.70 J/m² for this one", "La₂SiO₅ ends, before relaxing and in one cell of its face, in La₂O₂, O₂ at 0.4 Å, Si₂O₂ at 1.0 Å, O₄ at 2.6 Å", "RbTbSe₂ ends, before relaxing and in one cell of its face, in RbTbSe, Se at 0.4 Å", "the potential has no spin, and was given Y in place of Tb"], "other_endings": [], "bonding": "shortest distance across 2.17 Å (Tb–O, the film's atom first); contacts within 1.17 times their covalent radii and 0.7 Å of both atoms' shortest: Tb–O 1.9 per nm² at 2.17–2.45 Å, Rb–O 2.5 per nm² at 2.84–3.01 Å, Se–La 5.7 per nm² at 3.17–3.74 Å, Rb–Si 0.6 per nm² at 3.26 Å, Rb–La 1.9 per nm² at 3.51–3.74 Å, Tb–La 0.6 per nm² at 3.75 Å", "structure": {"cell_A": [[7.012, 7.502, 0.0], [-14.023, 7.502, 0.0], [0.0, 0.0, 56.0]], "symbols": "O O La La O O Si Si O O O O O O La La La La O O O O O O Si Si O O La La O O O O La La O O Si Si O O O O O O La La La La O O O O O O Si Si O O La La O O O O La La O O Si Si O O O O O O La La La La O O O O O O Si Si O O La La O O O O La La O O Si Si O O O O O O La La La La O O O O O O Si Si O O La La O O O O La La O O Si Si O O O O O O La La La La O O O O O O Si Si O O La La O O O O La La O O Si Si O O O O O O La La La La O O O O O O Si Si O O La La O O O O La La O O Si Si O O O O O O La La La La O O O O O O Si Si O O La La O O O O La La O O Si Si O O O O O O La La La La O O O O O O Si Si O O La La O O O O La La O O Si Si O O O O O O La La La La O O O O O O Si Si O O La La O O Se Rb Tb Se Se Rb Tb Se Se Rb Tb Se Se Rb Tb Se Se Rb Tb Se Se Rb Tb Se Se Rb Tb Se Se Rb Tb Se Se Rb Tb Se Se Rb Tb Se Se Rb Tb Se Se Rb Tb Se Se Rb Tb Se Se Rb Tb Se Se Rb Tb Se Se Rb Tb Se Se Rb Tb Se Se Rb Tb Se Se Rb Tb Se Se Rb Tb Se Se Rb Tb Se Se Rb Tb Se Se Rb Tb Se Se Rb Tb Se", "substrate_atoms": 288, "positions_from_the_learned_potential_A": [[-3.82, 9.56, 6.66], [-0.32, 9.19, 6.67], [-3.93, 11.92, 6.63], [-7.44, 6.83, 6.63], [-1.63, 11.69, 6.62], [-12.15, 7.06, 6.61], [-4.02, 8.07, 7.25], [-0.51, 10.67, 7.25], [-6.2, 11.68, 7.28], [-9.71, 7.07, 7.28], [-4.26, 8.32, 8.89], [-0.76, 10.43, 8.89], [-3.88, 12.14, 8.89], [-7.39, 6.61, 8.88], [-6.22, 12.2, 9.77], [-9.73, 6.56, 9.77], [-2.99, 10.24, 10.02], [-6.49, 8.51, 10.01], [-5.26, 10.32, 10.9], [-1.75, 8.43, 10.9], [-12.0, 6.49, 10.97], [-8.5, 4.76, 10.97], [-2.89, 10.72, 12.48], [-6.4, 8.03, 12.48], [-12.2, 6.92, 12.53], [-1.68, 11.84, 12.53], [-0.41, 10.97, 13.11], [-3.92, 7.78, 13.11], [-5.09, 10.1, 13.32], [-1.58, 8.66, 13.32], [-5.42, 13.15, 13.48], [-8.93, 5.61, 13.48], [-6.73, 9.36, 15.12], [-3.22, 9.4, 15.12], [-7.06, 4.91, 15.27], [-10.57, 6.35, 15.27], [-4.72, 11.53, 15.49], [-8.23, 7.22, 15.49], [-6.96, 8.09, 16.07], [-3.46, 10.67, 16.07], [-2.25, 11.78, 16.12], [-12.76, 6.97, 16.12], [-0.15, 8.5, 17.65], [-3.66, 10.26, 17.65], [-6.9, 12.2, 17.7], [-10.4, 6.55, 17.7], [-2.15, 12.19, 18.6], [-5.66, 14.07, 18.6], [-5.95, 10.32, 18.8], [-2.44, 8.44, 18.8], [-1.2, 10.3, 19.69], [-4.71, 8.45, 19.69], [-7.95, 6.51, 19.75], [-4.44, 12.25, 19.75], [-5.85, 10.72, 21.27], [-2.35, 8.03, 21.27], [-8.15, 6.92, 21.32], [-4.64, 11.84, 21.32], [-3.38, 10.97, 21.9], [-6.88, 7.78, 21.9], [-1.04, 10.1, 22.12], [-4.55, 8.66, 22.12], [-8.38, 5.65, 22.28], [-4.88, 13.11, 22.28], [-2.68, 9.36, 23.91], [-6.18, 9.4, 23.91], [-3.01, 12.41, 24.07], [-6.52, 13.85, 24.07], [-0.67, 11.53, 24.29], [-11.19, 7.22, 24.29], [-2.91, 8.09, 24.86], [-6.42, 10.67, 24.86], [-5.21, 11.78, 24.92], [-8.71, 6.97, 24.92], [-3.09, 8.54, 26.41], [-6.59, 10.2, 26.41], [-2.86, 12.23, 26.49], [-6.32, 14.08, 26.51], [-5.17, 12.21, 27.41], [-8.63, 6.5, 27.4], [-1.88, 10.36, 27.57], [-5.34, 8.45, 27.56], [-4.12, 10.33, 28.44], [-0.72, 8.5, 28.49], [-10.91, 6.41, 28.76], [-7.31, 4.63, 28.58], [-1.84, 10.82, 30.12], [-5.34, 8.1, 30.06], [-11.1, 6.96, 30.32], [-7.56, 4.37, 30.21], [-6.16, 11.46, 30.25], [-3.04, 7.97, 31.21], [-4.16, 10.57, 30.73], [-0.62, 8.57, 30.76], [-4.16, 13.22, 31.38], [-7.73, 5.83, 30.87], [-10.84, 9.56, 6.66], [-7.33, 9.19, 6.67], [3.08, 4.42, 6.63], [-7.44, 14.33, 6.63], [-8.64, 11.69, 6.62], [1.88, 7.06, 6.61], [-11.03, 8.07, 7.25], [-7.52, 10.67, 7.25], [0.81, 4.18, 7.28], [4.32, 7.07, 7.28], [-11.27, 8.32, 8.89], [-7.77, 10.43, 8.89], [3.13, 4.63, 8.89], [-7.39, 14.11, 8.88], [0.79, 4.69, 9.77], [4.3, 6.56, 9.77], [-10.0, 10.24, 10.02], [0.52, 1.01, 10.01], [1.76, 2.82, 10.9], [-8.76, 8.43, 10.9], [2.02, 6.49, 10.97], [-8.5, 12.26, 10.97], [-9.9, 10.72, 12.48], [-13.41, 8.03, 12.48], [1.83, 6.92, 12.53], [-8.69, 11.84, 12.53], [-7.42, 10.97, 13.11], [-10.93, 7.78, 13.11], [1.92, 2.6, 13.32], [-8.6, 8.66, 13.32], [1.59, 5.65, 13.48], [5.09, 5.61, 13.48], [0.29, 1.86, 15.12], [-10.23, 9.4, 15.12], [-7.06, 12.41, 15.27], [3.46, 6.35, 15.27], [2.29, 4.03, 15.49], [5.79, 7.22, 15.49], [0.05, 0.58, 16.07], [-10.47, 10.67, 16.07], [-9.26, 11.78, 16.12], [1.26, 6.97, 16.12], [-7.16, 8.5, 17.65], [-10.67, 10.26, 17.65], [0.12, 4.7, 17.7], [3.62, 6.55, 17.7], [-9.16, 12.19, 18.6], [1.36, 6.57, 18.6], [1.06, 2.82, 18.8], [-9.46, 8.44, 18.8], [-8.22, 10.3, 19.69], [-11.72, 8.45, 19.69], [6.07, 6.51, 19.75], [2.57, 4.74, 19.75], [1.16, 3.22, 21.27], [-9.36, 8.03, 21.27], [5.88, 6.92, 21.32], [2.37, 4.34, 21.32], [-10.39, 10.97, 21.9], [0.13, 0.28, 21.9], [-8.05, 10.1, 22.12], [-11.56, 8.66, 22.12], [-8.38, 13.15, 22.28], [2.13, 5.61, 22.28], [-9.69, 9.36, 23.91], [0.83, 1.89, 23.91], [4.0, 4.91, 24.07], [0.5, 6.35, 24.07], [-7.69, 11.53, 24.29], [2.83, 7.22, 24.29], [-9.93, 8.09, 24.86], [0.59, 3.17, 24.86], [1.8, 4.28, 24.92], [5.31, 6.97, 24.92], [-10.16, 8.43, 26.45], [0.4, 2.77, 26.45], [4.1, 4.67, 26.46], [0.68, 6.58, 26.49], [1.89, 4.73, 27.4], [5.37, 6.5, 27.42], [-8.95, 10.26, 27.5], [-12.45, 8.41, 27.7], [-11.18, 10.32, 28.49], [-7.68, 8.41, 28.44], [3.09, 6.63, 28.47], [-7.54, 12.0, 28.18], [-8.7, 10.76, 30.2], [-12.43, 7.92, 30.22], [2.82, 6.83, 30.1], [-7.63, 11.97, 29.84], [0.58, 3.06, 30.59], [-9.92, 8.06, 30.63], [-11.16, 10.44, 30.78], [-7.63, 8.31, 30.69], [2.76, 5.35, 30.75], [-8.1, 13.48, 30.11], [-3.82, 2.06, 6.66], [-0.32, 1.68, 6.67], [-3.93, 4.42, 6.63], [-0.43, 6.83, 6.63], [-1.63, 4.18, 6.62], [-5.14, 7.06, 6.61], [3.0, 8.07, 7.25], [-0.51, 3.17, 7.25], [-6.2, 4.18, 7.28], [-2.7, 7.07, 7.28], [2.75, 8.32, 8.89], [-0.76, 2.93, 8.89], [-3.88, 4.63, 8.89], [-0.37, 6.61, 8.88], [-6.22, 4.69, 9.77], [-2.71, 6.56, 9.77], [-2.99, 2.74, 10.02], [0.52, 8.51, 10.01], [-5.26, 2.82, 10.9], [5.26, 8.43, 10.9], [-4.99, 6.49, 10.97], [-1.49, 4.76, 10.97], [-2.89, 3.22, 12.48], [0.61, 8.03, 12.48], [-5.18, 6.92, 12.53], [-1.68, 4.34, 12.53], [-0.41, 3.47, 13.11], [3.09, 7.78, 13.11], [1.92, 10.1, 13.32], [-1.58, 1.15, 13.32], [-5.42, 5.65, 13.48], [-1.92, 5.61, 13.48], [0.29, 9.36, 15.12], [-3.22, 1.89, 15.12], [-0.05, 4.91, 15.27], [-3.55, 6.35, 15.27], [-4.72, 4.03, 15.49], [-1.22, 7.22, 15.49], [0.05, 8.09, 16.07], [-3.46, 3.17, 16.07], [-2.25, 4.28, 16.12], [-5.75, 6.97, 16.12], [-0.15, 0.99, 17.65], [-3.66, 2.76, 17.65], [-6.9, 4.7, 17.7], [-3.39, 6.55, 17.7], [-2.15, 4.69, 18.6], [-5.66, 6.57, 18.6], [1.06, 10.32, 18.8], [4.57, 8.44, 18.8], [-1.2, 2.8, 19.69], [2.3, 8.45, 19.69], [-0.94, 6.51, 19.75], [-4.44, 4.74, 19.75], [-5.85, 3.22, 21.27], [4.66, 8.03, 21.27], [-1.13, 6.92, 21.32], [-4.64, 4.34, 21.32], [-3.38, 3.47, 21.9], [0.13, 7.78, 21.9], [-1.04, 2.6, 22.12], [2.47, 8.66, 22.12], [-1.37, 5.65, 22.28], [-4.88, 5.61, 22.28], [-2.68, 1.86, 23.91], [0.83, 9.4, 23.91], [-3.01, 4.91, 24.07], [-6.52, 6.35, 24.07], [-0.67, 4.03, 24.29], [-4.18, 7.22, 24.29], [4.1, 8.09, 24.86], [0.59, 10.67, 24.86], [-5.21, 4.28, 24.92], [-1.7, 6.97, 24.92], [3.88, 8.53, 26.42], [0.42, 10.28, 26.44], [-2.87, 4.75, 26.53], [-6.35, 6.54, 26.51], [-5.1, 4.76, 27.43], [-1.56, 6.56, 27.37], [-1.9, 2.81, 27.54], [1.62, 8.46, 27.64], [-4.24, 2.87, 28.54], [-0.71, 0.94, 28.39], [-3.55, 7.01, 28.63], [-0.37, 4.77, 28.7], [-1.86, 3.11, 29.96], [1.39, 7.68, 30.09], [-4.05, 7.08, 30.19], [-0.57, 4.13, 30.2], [0.56, 10.83, 30.87], [3.84, 7.92, 30.75], [-4.0, 3.29, 30.83], [-0.82, 0.72, 30.72], [-4.37, 5.52, 30.46], [-0.92, 5.21, 31.34], [-9.7, 6.11, 49.37], [-7.94, 9.07, 49.39], [-3.5, 10.97, 48.91], [-4.47, 8.26, 48.97], [-3.6, 10.93, 46.15], [-0.12, 10.11, 46.09], [-4.58, 8.22, 46.08], [-7.24, 9.28, 45.89], [-6.26, 11.99, 43.17], [-2.83, 11.16, 42.97], [-7.21, 9.29, 42.97], [0.6, 10.34, 42.76], [-7.2, 9.34, 40.07], [-3.76, 8.51, 39.86], [0.62, 10.39, 39.86], [-2.08, 11.44, 39.66], [-8.12, 6.56, 36.95], [-6.42, 9.54, 36.67], [-2.19, 11.36, 36.72], [-3.06, 8.65, 36.55], [-2.37, 11.13, 33.7], [-7.43, 6.41, 33.65], [-4.65, 12.9, 33.48], [-5.83, 9.57, 33.24], [-0.94, 9.86, 49.37], [-6.19, 5.32, 49.39], [-1.74, 7.22, 48.91], [-2.72, 4.51, 48.97], [-1.84, 7.18, 46.15], [1.64, 6.36, 46.09], [-2.82, 4.47, 46.08], [-5.49, 5.53, 45.89], [-4.51, 8.24, 43.17], [-1.08, 7.41, 42.97], [-5.46, 5.54, 42.97], [2.35, 6.59, 42.76], [-5.44, 5.59, 40.07], [-2.01, 4.76, 39.86], [2.37, 6.64, 39.86], [-0.33, 7.69, 39.66], [0.54, 10.38, 36.97], [-4.66, 5.74, 36.87], [-0.34, 7.66, 36.77], [-1.14, 4.98, 36.55], [-0.38, 7.72, 33.81], [0.95, 10.67, 33.78], [-3.27, 8.31, 33.64], [-3.9, 5.63, 33.7], [0.81, 6.11, 49.37], [2.58, 9.07, 49.39], [0.01, 3.46, 48.91], [-0.96, 0.76, 48.97], [-0.09, 3.43, 46.15], [-10.63, 10.11, 46.09], [-1.07, 0.72, 46.08], [3.27, 9.28, 45.89], [-2.76, 4.49, 43.17], [0.68, 3.66, 42.97], [3.3, 9.29, 42.97], [-9.92, 10.34, 42.76], [3.32, 9.34, 40.07], [-0.25, 1.01, 39.86], [-9.9, 10.39, 39.86], [1.42, 3.94, 39.66], [2.42, 6.72, 36.94], [-3.0, 2.17, 36.66], [1.53, 4.05, 36.8], [0.56, 1.31, 36.8], [1.62, 3.95, 33.91], [3.11, 6.87, 33.36], [-1.12, 4.97, 33.49], [-2.0, 2.27, 33.38], [-11.46, 9.86, 49.37], [4.33, 5.32, 49.39], [-12.26, 7.22, 48.91], [-6.22, 12.01, 48.97], [-12.36, 7.18, 46.15], [-8.88, 6.36, 46.09], [-6.33, 11.97, 46.08], [5.03, 5.53, 45.89], [-1.0, 0.73, 43.17], [-11.59, 7.41, 42.97], [5.06, 5.54, 42.97], [-8.16, 6.59, 42.76], [5.08, 5.59, 40.07], [-5.51, 12.26, 39.86], [-8.15, 6.64, 39.86], [-10.85, 7.69, 39.66], [-9.81, 10.43, 37.0], [-8.18, 13.39, 36.77], [-10.73, 7.71, 36.81], [-4.77, 12.56, 36.48], [-10.7, 7.98, 33.95], [-8.9, 10.92, 33.74], [0.59, 1.36, 34.13], [-7.3, 13.83, 33.45]], "relaxed_positions_A": [[-3.82, 9.56, 6.66], [-0.32, 9.19, 6.67], [-3.93, 11.92, 6.63], [-7.44, 6.83, 6.63], [-1.63, 11.69, 6.62], [-12.15, 7.06, 6.61], [-4.02, 8.07, 7.25], [-0.51, 10.67, 7.25], [-6.2, 11.68, 7.28], [-9.71, 7.07, 7.28], [-4.26, 8.32, 8.89], [-0.76, 10.43, 8.89], [-3.88, 12.14, 8.89], [-7.39, 6.61, 8.88], [-6.22, 12.2, 9.77], [-9.73, 6.56, 9.77], [-2.99, 10.24, 10.02], [-6.49, 8.51, 10.01], [-5.26, 10.32, 10.9], [-1.75, 8.43, 10.9], [-12.0, 6.49, 10.97], [-8.5, 4.76, 10.97], [-2.89, 10.72, 12.48], [-6.4, 8.03, 12.48], [-12.2, 6.92, 12.53], [-1.68, 11.84, 12.53], [-0.41, 10.97, 13.11], [-3.92, 7.78, 13.11], [-5.09, 10.1, 13.32], [-1.58, 8.66, 13.32], [-5.42, 13.15, 13.48], [-8.93, 5.61, 13.48], [-6.73, 9.36, 15.12], [-3.22, 9.4, 15.12], [-7.06, 4.91, 15.27], [-10.57, 6.35, 15.27], [-4.72, 11.53, 15.49], [-8.23, 7.22, 15.49], [-6.96, 8.09, 16.07], [-3.46, 10.67, 16.07], [-2.25, 11.78, 16.12], [-12.76, 6.97, 16.12], [-0.15, 8.5, 17.65], [-3.66, 10.26, 17.65], [-6.9, 12.2, 17.7], [-10.4, 6.55, 17.7], [-2.15, 12.19, 18.6], [-5.66, 14.07, 18.6], [-5.95, 10.32, 18.8], [-2.44, 8.44, 18.8], [-1.2, 10.3, 19.69], [-4.71, 8.45, 19.69], [-7.95, 6.51, 19.75], [-4.44, 12.25, 19.75], [-5.85, 10.72, 21.27], [-2.35, 8.03, 21.27], [-8.15, 6.92, 21.32], [-4.64, 11.84, 21.32], [-3.38, 10.97, 21.9], [-6.88, 7.78, 21.9], [-1.04, 10.1, 22.12], [-4.55, 8.66, 22.12], [-8.38, 5.65, 22.28], [-4.88, 13.11, 22.28], [-2.68, 9.36, 23.91], [-6.18, 9.4, 23.91], [-3.01, 12.41, 24.07], [-6.52, 13.85, 24.07], [-0.67, 11.53, 24.29], [-11.19, 7.22, 24.29], [-2.91, 8.09, 24.86], [-6.42, 10.67, 24.86], [-5.21, 11.78, 24.92], [-8.71, 6.97, 24.92], [-3.09, 8.53, 26.42], [-6.59, 10.2, 26.41], [-2.86, 12.23, 26.5], [-6.32, 14.09, 26.53], [-5.17, 12.21, 27.41], [-8.63, 6.51, 27.4], [-1.87, 10.36, 27.58], [-5.33, 8.45, 27.58], [-4.12, 10.34, 28.44], [-0.72, 8.49, 28.5], [-10.92, 6.42, 28.77], [-7.31, 4.63, 28.59], [-1.85, 10.82, 30.13], [-5.33, 8.1, 30.07], [-11.09, 6.97, 30.33], [-7.56, 4.37, 30.22], [-6.15, 11.51, 30.27], [-3.05, 7.95, 31.24], [-4.16, 10.57, 30.73], [-0.63, 8.55, 30.76], [-4.15, 13.22, 31.39], [-7.73, 5.83, 30.88], [-10.84, 9.56, 6.66], [-7.33, 9.19, 6.67], [3.08, 4.42, 6.63], [-7.44, 14.33, 6.63], [-8.64, 11.69, 6.62], [1.88, 7.06, 6.61], [-11.03, 8.07, 7.25], [-7.52, 10.67, 7.25], [0.81, 4.18, 7.28], [4.32, 7.07, 7.28], [-11.27, 8.32, 8.89], [-7.77, 10.43, 8.89], [3.13, 4.63, 8.89], [-7.39, 14.11, 8.88], [0.79, 4.69, 9.77], [4.3, 6.56, 9.77], [-10.0, 10.24, 10.02], [0.52, 1.01, 10.01], [1.76, 2.82, 10.9], [-8.76, 8.43, 10.9], [2.02, 6.49, 10.97], [-8.5, 12.26, 10.97], [-9.9, 10.72, 12.48], [-13.41, 8.03, 12.48], [1.83, 6.92, 12.53], [-8.69, 11.84, 12.53], [-7.42, 10.97, 13.11], [-10.93, 7.78, 13.11], [1.92, 2.6, 13.32], [-8.6, 8.66, 13.32], [1.59, 5.65, 13.48], [5.09, 5.61, 13.48], [0.29, 1.86, 15.12], [-10.23, 9.4, 15.12], [-7.06, 12.41, 15.27], [3.46, 6.35, 15.27], [2.29, 4.03, 15.49], [5.79, 7.22, 15.49], [0.05, 0.58, 16.07], [-10.47, 10.67, 16.07], [-9.26, 11.78, 16.12], [1.26, 6.97, 16.12], [-7.16, 8.5, 17.65], [-10.67, 10.26, 17.65], [0.12, 4.7, 17.7], [3.62, 6.55, 17.7], [-9.16, 12.19, 18.6], [1.36, 6.57, 18.6], [1.06, 2.82, 18.8], [-9.46, 8.44, 18.8], [-8.22, 10.3, 19.69], [-11.72, 8.45, 19.69], [6.07, 6.51, 19.75], [2.57, 4.74, 19.75], [1.16, 3.22, 21.27], [-9.36, 8.03, 21.27], [5.88, 6.92, 21.32], [2.37, 4.34, 21.32], [-10.39, 10.97, 21.9], [0.13, 0.28, 21.9], [-8.05, 10.1, 22.12], [-11.56, 8.66, 22.12], [-8.38, 13.15, 22.28], [2.13, 5.61, 22.28], [-9.69, 9.36, 23.91], [0.83, 1.89, 23.91], [4.0, 4.91, 24.07], [0.5, 6.35, 24.07], [-7.69, 11.53, 24.29], [2.83, 7.22, 24.29], [-9.93, 8.09, 24.86], [0.59, 3.17, 24.86], [1.8, 4.28, 24.92], [5.31, 6.97, 24.92], [-10.17, 8.43, 26.45], [0.4, 2.77, 26.45], [4.1, 4.67, 26.48], [0.68, 6.59, 26.5], [1.89, 4.73, 27.39], [5.37, 6.51, 27.42], [-8.94, 10.26, 27.51], [-12.44, 8.41, 27.73], [-11.17, 10.33, 28.49], [-7.67, 8.41, 28.44], [3.09, 6.63, 28.49], [-7.54, 12.0, 28.19], [-8.68, 10.76, 30.24], [-12.43, 7.93, 30.25], [2.83, 6.84, 30.12], [-7.63, 11.98, 29.86], [0.58, 3.08, 30.6], [-9.92, 8.07, 30.65], [-11.16, 10.46, 30.78], [-7.63, 8.3, 30.7], [2.76, 5.37, 30.78], [-8.12, 13.49, 30.12], [-3.82, 2.06, 6.66], [-0.32, 1.68, 6.67], [-3.93, 4.42, 6.63], [-0.43, 6.83, 6.63], [-1.63, 4.18, 6.62], [-5.14, 7.06, 6.61], [3.0, 8.07, 7.25], [-0.51, 3.17, 7.25], [-6.2, 4.18, 7.28], [-2.7, 7.07, 7.28], [2.75, 8.32, 8.89], [-0.76, 2.93, 8.89], [-3.88, 4.63, 8.89], [-0.37, 6.61, 8.88], [-6.22, 4.69, 9.77], [-2.71, 6.56, 9.77], [-2.99, 2.74, 10.02], [0.52, 8.51, 10.01], [-5.26, 2.82, 10.9], [5.26, 8.43, 10.9], [-4.99, 6.49, 10.97], [-1.49, 4.76, 10.97], [-2.89, 3.22, 12.48], [0.61, 8.03, 12.48], [-5.18, 6.92, 12.53], [-1.68, 4.34, 12.53], [-0.41, 3.47, 13.11], [3.09, 7.78, 13.11], [1.92, 10.1, 13.32], [-1.58, 1.15, 13.32], [-5.42, 5.65, 13.48], [-1.92, 5.61, 13.48], [0.29, 9.36, 15.12], [-3.22, 1.89, 15.12], [-0.05, 4.91, 15.27], [-3.55, 6.35, 15.27], [-4.72, 4.03, 15.49], [-1.22, 7.22, 15.49], [0.05, 8.09, 16.07], [-3.46, 3.17, 16.07], [-2.25, 4.28, 16.12], [-5.75, 6.97, 16.12], [-0.15, 0.99, 17.65], [-3.66, 2.76, 17.65], [-6.9, 4.7, 17.7], [-3.39, 6.55, 17.7], [-2.15, 4.69, 18.6], [-5.66, 6.57, 18.6], [1.06, 10.32, 18.8], [4.57, 8.44, 18.8], [-1.2, 2.8, 19.69], [2.3, 8.45, 19.69], [-0.94, 6.51, 19.75], [-4.44, 4.74, 19.75], [-5.85, 3.22, 21.27], [4.66, 8.03, 21.27], [-1.13, 6.92, 21.32], [-4.64, 4.34, 21.32], [-3.38, 3.47, 21.9], [0.13, 7.78, 21.9], [-1.04, 2.6, 22.12], [2.47, 8.66, 22.12], [-1.37, 5.65, 22.28], [-4.88, 5.61, 22.28], [-2.68, 1.86, 23.91], [0.83, 9.4, 23.91], [-3.01, 4.91, 24.07], [-6.52, 6.35, 24.07], [-0.67, 4.03, 24.29], [-4.18, 7.22, 24.29], [4.1, 8.09, 24.86], [0.59, 10.67, 24.86], [-5.21, 4.28, 24.92], [-1.7, 6.97, 24.92], [3.88, 8.53, 26.43], [0.41, 10.27, 26.45], [-2.87, 4.74, 26.54], [-6.35, 6.55, 26.53], [-5.11, 4.75, 27.42], [-1.57, 6.56, 27.36], [-1.89, 2.81, 27.55], [1.63, 8.45, 27.65], [-4.23, 2.87, 28.53], [-0.71, 0.94, 28.4], [-3.54, 7.01, 28.64], [-0.36, 4.78, 28.69], [-1.86, 3.13, 29.96], [1.4, 7.7, 30.11], [-4.05, 7.06, 30.21], [-0.57, 4.15, 30.2], [0.55, 10.82, 30.89], [3.84, 7.94, 30.77], [-4.01, 3.26, 30.82], [-0.82, 0.72, 30.73], [-4.38, 5.51, 30.48], [-0.91, 5.25, 31.33], [-9.69, 6.12, 49.38], [-7.93, 9.07, 49.4], [-3.48, 10.97, 48.92], [-4.46, 8.26, 48.98], [-3.58, 10.94, 46.16], [-0.1, 10.12, 46.1], [-4.56, 8.22, 46.09], [-7.23, 9.29, 45.9], [-6.25, 11.99, 43.18], [-2.82, 11.17, 42.98], [-7.2, 9.3, 42.98], [0.62, 10.34, 42.77], [-7.18, 9.34, 40.08], [-3.75, 8.52, 39.88], [0.63, 10.4, 39.87], [-2.07, 11.44, 39.67], [-8.11, 6.56, 36.95], [-6.43, 9.54, 36.67], [-2.19, 11.36, 36.72], [-3.07, 8.64, 36.57], [-2.36, 11.13, 33.71], [-7.44, 6.4, 33.65], [-4.67, 12.89, 33.49], [-5.84, 9.57, 33.24], [-0.93, 9.87, 49.38], [-6.17, 5.32, 49.4], [-1.73, 7.22, 48.92], [-2.7, 4.51, 48.98], [-1.83, 7.19, 46.16], [1.65, 6.37, 46.1], [-2.81, 4.47, 46.09], [-5.48, 5.53, 45.9], [-4.5, 8.24, 43.18], [-1.06, 7.42, 42.98], [-5.45, 5.55, 42.98], [2.37, 6.59, 42.77], [-5.43, 5.59, 40.08], [-1.99, 4.77, 39.88], [2.38, 6.65, 39.87], [-0.32, 7.69, 39.67], [0.55, 10.39, 36.98], [-4.65, 5.74, 36.89], [-0.34, 7.66, 36.78], [-1.14, 4.98, 36.57], [-0.38, 7.73, 33.82], [0.97, 10.67, 33.8], [-3.27, 8.31, 33.65], [-3.9, 5.63, 33.72], [0.83, 6.12, 49.38], [2.59, 9.07, 49.4], [0.02, 3.47, 48.92], [-0.95, 0.76, 48.98], [-0.08, 3.44, 46.16], [-10.62, 10.12, 46.1], [-1.06, 0.72, 46.09], [3.29, 9.29, 45.9], [-2.74, 4.49, 43.18], [0.69, 3.66, 42.98], [3.32, 9.3, 42.98], [-9.9, 10.34, 42.77], [3.34, 9.34, 40.08], [-0.24, 1.02, 39.88], [-9.89, 10.4, 39.87], [1.44, 3.94, 39.67], [2.43, 6.74, 36.94], [-3.0, 2.18, 36.66], [1.54, 4.06, 36.81], [0.56, 1.31, 36.81], [1.63, 3.94, 33.91], [3.11, 6.87, 33.36], [-1.1, 4.98, 33.48], [-2.01, 2.28, 33.38], [-11.44, 9.87, 49.38], [4.34, 5.32, 49.4], [-12.25, 7.22, 48.92], [-6.21, 12.02, 48.98], [-12.35, 7.19, 46.16], [-8.87, 6.37, 46.1], [-6.32, 11.97, 46.09], [5.04, 5.53, 45.9], [-0.99, 0.74, 43.18], [-11.58, 7.42, 42.98], [5.07, 5.55, 42.98], [-8.15, 6.59, 42.77], [5.09, 5.59, 40.08], [-5.5, 12.27, 39.88], [-8.13, 6.65, 39.87], [-10.83, 7.69, 39.67], [-9.79, 10.43, 37.0], [-8.19, 13.39, 36.77], [-10.72, 7.71, 36.82], [-4.77, 12.56, 36.5], [-10.72, 7.98, 33.95], [-8.91, 10.91, 33.74], [0.58, 1.37, 34.15], [-7.31, 13.83, 33.45]], "largest_force_eV_per_A": 0.057}, "run_times": ["structure search with the learned potential PET-MAD and D3 (384 atoms): 1,073 s on 16 vCPUs (AMD EPYC).", "r²SCAN+rVV10 potentials and edges of a bulk crystal in our DFT code, 2 runs (4 to 32 atoms): 6 to 19 s each on 16 vCPUs (AMD EPYC, Intel Xeon).", "HSE06 band edges of a bulk crystal in our DFT code (32 atoms): 12 s on 60 vCPUs (AMD EPYC).", "HSE06 band edges of a bulk crystal in our DFT code (4 atoms): 34 s on 16 vCPUs (AMD EPYC).", "r²SCAN+rVV10 relaxation of a slab in our DFT code (384 atoms): 812 s on 60 vCPUs (AMD EPYC).", "r²SCAN+rVV10 single point of a slab in our DFT code (384 atoms): 496 s on 60 vCPUs (Intel Xeon).", "r²SCAN+rVV10 relaxation of a slab in our DFT code, 2 runs (96 to 288 atoms): 148 to 592 s each on 16 vCPUs (AMD EPYC).", "r²SCAN+rVV10 single point of a slab in our DFT code, 2 runs (96 to 288 atoms): 224 to 264 s each on 16 vCPUs (AMD EPYC, Intel Xeon)."]}